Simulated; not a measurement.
{"property": "how strain changes a point defect's energies", "host": "monoclinic ZrO2", "formula": "ZrO2", "defect": "Ge on a site of Zr paired with N on a site of O", "symbol": "Ge_Zr–N_O", "method": "Plane-wave PAW DFT, in a supercell of 144 sites with one k-point away from Γ, Gaussian smearing of 0.01 eV and no symmetry, at 0 K and without vibrations, dispersion or spin–orbit coupling. Each charge starts from its own lowest site, structure and spin, which a search of many sites, rebonded shapes and random moves had found in r²SCAN and HSE06, without strain and with an older build. HSE06 relaxed the atoms to 0.005 eV/Å without strain, and to 0.01 at each strain of the series. DD-r²SCAN and r²SCAN each moved the atoms again, without strain. Each method has its own lattice and elastic constants, and its cutoff's middle is 510 eV in HSE06, 570 eV in DD-r²SCAN and 570 eV in r²SCAN. DD-r²SCAN is a dielectric-dependent global hybrid on r²SCAN, whose 20.6% of exact exchange is the inverse of r²SCAN's optical permittivity. Each relaxed cell was searched for lower electronic states. A strained one starts from the unstrained structure and magnetic order, so another form may come lower under strain. Dipoles come from the stress less the perfect supercell's, averaged over the defect's own symmetry. Charged formation energies have Kumagai and Oba's correction, with r²SCAN's static permittivity and its slope in the strain. Their dipoles take the band edge's own slope, in place of the program's estimated offset.", "known_error": "Against measurements, and as a share of their mean size, HSE06 missed the volumes of 12 dopants in Si, Ge, GaAs and diamond by 20% on average, the pressure shifts of 16 levels in Si, Ge, GaAs and InP by 19%, and the traceless dipoles of 6 defects in Si and diamond by 26%, with every clear sign right. Most of those levels' shifts are largely the band's own. No other host was checked, and so no oxide or nitride.", "definitions": "Strain and stress are positive in tension. The conventional cell's a lies along x and its b in the plane of x and y, and tensors are listed as xx, yy, zz, yz, xz and xy. The elastic dipole is minus the formation energy's slope in the strain, with the atoms' chemical potentials fixed. The relaxation volume is that energy's slope in the pressure, where 1 Å³ is 6.24 meV/GPa. It's the crystal's change of volume at a fixed number of sites. An atom's listed neighbours are only its nearest, and may leave out bonds that are over about a tenth longer. A charged defect's values depend on where its electrons go, and have the Fermi level tied to the valence band's top unless they name the conduction band. Where a strain splits either edge, dipoles and slopes take its mean, while the series takes the highest valence state and the lowest conduction one. Under biaxial strain the crystal is a film on the named plane with a free face, and under uniaxial stress a bar along the named direction with free sides, both by linear elasticity. The values hold only for the printed form and its copies under the host's symmetry. Any form on an unlike site or along an unlike bond wasn't strained, though it can lie close in energy and have slopes of the other sign.", "notes": ["By the search it can also take the charge -3, +4, +5 and +7, at which it wasn't strained.", "At a biaxial strain of -2% in HSE06, the charge -1 may have changed its form, as an atom moved 0.43 Å.", "At a biaxial strain of -1% in HSE06, the charge -1 may have changed its form, as an atom moved 0.42 Å and its energy is 21 meV lower than the stresses account for."], "host_crystal": {"space_group": "P2_1/c", "a_b_c_Å": {"HSE06": [5.15, 5.197, 5.323], "DD-r²SCAN": [5.135, 5.199, 5.305], "r²SCAN": [5.153, 5.225, 5.33]}, "β_in_HSE06_degrees": 99.6, "volume_per_atom_Å3": {"HSE06": 11.71, "DD-r²SCAN": 11.65, "r²SCAN": 11.8}, "bulk_modulus_GPa": {"HSE06": 203, "DD-r²SCAN": 185, "r²SCAN": 176}, "elastic_constants_in_HSE06_GPa": {"C11": 344, "C12": 177, "C13": 107, "C15": 45, "C22": 393, "C23": 170, "C25": -6, "C33": 293, "C35": 1, "C44": 87, "C46": -10, "C55": 92, "C66": 130}, "band_gap_eV": {"HSE06": 5.3, "DD-r²SCAN": 6.02, "r²SCAN": 4.15}, "gap_under_pressure_meV_per_GPa": {"HSE06": -3.6, "DD-r²SCAN": 1.9, "r²SCAN": 0.8}, "dipole_to_add_per_unit_charge_for_the_conduction_band_in_HSE06_eV": [0.1, 3.7, -3.5, 0.0, -2.1, 0.0]}, "states": [{"charge": 3, "net_spin_μB": 0, "structure_in_HSE06": {"point_group_within_0.1_Å": "1", "in_words": "One Ge has 4 O at 1.81 to 1.90 Å and 1 N at 1.88 Å, and lies 0.70 Å from a site of Zr, which in the perfect crystal has 7 neighbours at a mean 2.15 Å. One N lies between the sites, with 2 O at 1.39 to 1.41 Å and 1 Ge at 1.88 Å. A site of O, which in the perfect crystal has 3 neighbours at a mean 2.08 Å, is empty, with 2 Zr at 2.25 to 2.26 Å and 1 Ge at 2.60 Å from its middle. The host's other largest moves are O by 0.38 Å.", "nearest_atoms_Å": ["Ge 1.39 -0.15 0.27", "N -0.37 -0.64 -0.17", "O -0.68 -1.63 0.75", "O -0.24 -1.20 -1.46", "O 1.49 1.14 1.53", "O 2.29 -1.36 -0.78", "O 1.80 1.17 -0.99", "O 1.80 -1.30 1.73", "Zr -1.83 0.06 -2.07", "Zr -2.31 2.45 0.71"]}, "Bader_charges_and_volumes_in_HSE06": "Ge +2.47 e and 7.0 Å³; N -0.21 e and 10.3 Å³; the perfect host's O -1.36 e and 12.7 Å³; the perfect host's Zr +2.73 e and 9.8 Å³", "elastic_dipole_eV": {"HSE06": [4.5, 3.7, 3.0, 3.2, 2.7, 0.0], "DD-r²SCAN": [2.5, 3.3, -0.7, 3.2, 3.1, 0.2], "r²SCAN": [3.4, 4.2, 0.0, 2.9, 3.0, 0.2]}, "relaxation_volume_Å3": {"HSE06": 2.5, "DD-r²SCAN": -0.2, "r²SCAN": 0.6}, "relaxation_volume_with_the_Fermi_level_at_the_conduction_band_Å3": {"HSE06": 0.8, "DD-r²SCAN": 0.7, "r²SCAN": 1.0}, "slopes_of_the_formation_energy": {"meV_per_%_of_biaxial_strain": {"(0 0 1)": {"HSE06": -43, "DD-r²SCAN": -55, "r²SCAN": -65}}, "meV_per_%_of_strain_under_uniaxial_stress": {"[1 0 0]": {"HSE06": -12, "DD-r²SCAN": 7, "r²SCAN": 0}}}}, {"charge": 1, "net_spin_μB": 0, "structure_in_HSE06": {"point_group_within_0.1_Å": "1", "in_words": "One Ge has 4 O at 1.78 to 1.98 Å and 1 N at 1.87 Å, and lies 0.40 Å from a site of Zr, which in the perfect crystal has 7 neighbours at a mean 2.15 Å. One N lies between the sites, with 1 O at 1.46 Å, 1 Ge at 1.87 Å and 1 Zr at 2.25 Å. A site of O, which in the perfect crystal has 3 neighbours at a mean 2.08 Å, is empty, with 2 Zr at 2.25 to 2.26 Å and 1 Ge at 2.34 Å from its middle. The host's other largest moves are O by 0.41 Å.", "nearest_atoms_Å": ["Ge 0.30 1.17 -0.59", "N 0.49 -0.44 0.34", "O 1.56 -0.33 1.34", "O -1.33 1.88 -0.66", "O 1.39 2.27 -1.60", "O -0.30 0.18 -2.14", "O 1.04 2.21 0.92", "Zr -2.69 -1.87 -0.03", "Zr -0.05 -1.39 2.30", "O 2.25 -0.42 -1.64"]}, "Bader_charges_and_volumes_in_HSE06": "Ge +2.45 e and 7.2 Å³; N -0.90 e and 13.0 Å³", "elastic_dipole_eV": {"HSE06": [-3.9, -2.6, 2.6, 0.2, -0.9, 1.0], "DD-r²SCAN": [-4.8, -3.5, 1.8, 0.1, -1.0, 0.6], "r²SCAN": [-4.0, -2.7, 2.2, 0.1, -1.0, 0.6]}, "relaxation_volume_Å3": {"HSE06": -0.4, "DD-r²SCAN": -0.7, "r²SCAN": -0.2}, "relaxation_volume_with_the_Fermi_level_at_the_conduction_band_Å3": {"HSE06": -1.0, "DD-r²SCAN": -0.4, "r²SCAN": -0.1}, "slopes_of_the_formation_energy": {"meV_per_%_of_biaxial_strain": {"(0 0 1)": {"HSE06": 86, "DD-r²SCAN": 98, "r²SCAN": 86}}, "meV_per_%_of_strain_under_uniaxial_stress": {"[1 0 0]": {"HSE06": 27, "DD-r²SCAN": 27, "r²SCAN": 24}}}}, {"charge": -1, "net_spin_μB": 0, "structure_in_HSE06": {"point_group_within_0.1_Å": "1", "in_words": "One Ge has 3 O at 1.79 to 1.89 Å and 1 N at 1.86 Å, and lies 0.40 Å from a site of Zr, which in the perfect crystal has 7 neighbours at a mean 2.15 Å. One N has 1 Ge at 1.86 Å, 2 Zr at 2.21 to 2.26 Å and 1 Zr at 2.43 Å, and lies 0.31 Å from a site of O, which in the perfect crystal has 4 neighbours at a mean 2.21 Å. The host's other largest moves are O by 0.35 Å.", "nearest_atoms_Å": ["Ge -0.47 -0.54 -0.59", "N 0.48 0.54 0.59", "O -1.92 0.44 -0.95", "O -1.24 -2.03 0.11", "O -0.76 -1.23 -2.33", "Zr 2.07 1.82 -0.29", "Zr 1.66 -0.31 2.32", "Zr -0.55 2.29 1.92", "O 1.18 -1.98 1.17"]}, "Bader_charges_and_volumes_in_HSE06": "Ge +2.37 e and 7.9 Å³; N -1.65 e and 14.3 Å³", "elastic_dipole_eV": {"HSE06": [4.0, -6.3, -0.9, -4.6, -1.4, -7.0], "DD-r²SCAN": [4.9, -7.3, 1.6, -4.9, -1.8, -7.4], "r²SCAN": [4.5, -7.1, 1.5, -4.4, -1.3, -6.9]}, "relaxation_volume_Å3": {"HSE06": 0.5, "DD-r²SCAN": 3.0, "r²SCAN": 2.7}, "relaxation_volume_with_the_Fermi_level_at_the_conduction_band_Å3": {"HSE06": 1.1, "DD-r²SCAN": 2.7, "r²SCAN": 2.6}, "slopes_of_the_formation_energy": {"meV_per_%_of_biaxial_strain": {"(0 0 1)": {"HSE06": 8, "DD-r²SCAN": 34, "r²SCAN": 36}}, "meV_per_%_of_strain_under_uniaxial_stress": {"[1 0 0]": {"HSE06": -73, "DD-r²SCAN": -91, "r²SCAN": -82}}}}], "levels": [{"transition": "(+3/+1)", "notes": ["These charges' lowest forms are different centres, on unlike sites, along unlike axes or with their parts exchanged. So this level and its shifts hold only if the defect can move from one to the other."], "above_the_valence_band_eV": {"HSE06": 2.13, "DD-r²SCAN": 2.41, "r²SCAN": 1.27}, "growth_of_its_distance_from_the_valence_band_meV_per_GPa": {"HSE06": -9, "DD-r²SCAN": -2, "r²SCAN": -3}, "growth_of_its_distance_from_the_conduction_band_meV_per_GPa": {"HSE06": 5, "DD-r²SCAN": 3, "r²SCAN": 3}}, {"transition": "(+1/-1)", "notes": ["These charges' lowest forms are different centres, on unlike sites, along unlike axes or with their parts exchanged. So this level and its shifts hold only if the defect can move from one to the other."], "above_the_valence_band_eV": {"HSE06": 2.22, "DD-r²SCAN": 2.54, "r²SCAN": 1.42}, "growth_of_its_distance_from_the_valence_band_meV_per_GPa": {"HSE06": 3, "DD-r²SCAN": 12, "r²SCAN": 9}, "growth_of_its_distance_from_the_conduction_band_meV_per_GPa": {"HSE06": -6, "DD-r²SCAN": -10, "r²SCAN": -8}}], "agreement_of_the_methods": "Each of the defect's volumes and slopes has 3 methods. Of the 15 that aren't close to zero, they differ on the sign of 2 (the volume of the charge +3 and the uniaxial slope for the charge +3 on [1 0 0]), and their range is a median 60% of the largest size. They differ on the order of the charges' volumes.", "series_in_HSE06": {"hydrostatic_pressure": {"volume_change_%": [-1.5, 0.0, 1.5], "pressure_GPa": [2.91, 0.0, -3.05], "band_gap_eV": [5.294, 5.296, 5.311], "charge_+3": {"change_in_formation_energy_meV": [29, 0, -75], "the_same_at_the_conduction_band_meV": [22, 0, -30], "mean_distance_from_Ge_to_its_4_nearest_O_Å": [1.849, 1.855, 1.862], "mean_distance_from_N_to_its_2_nearest_O_Å": [1.399, 1.4, 1.402]}, "charge_+1": {"change_in_formation_energy_meV": [-12, 0, -1], "the_same_at_the_conduction_band_meV": [-14, 0, 14], "mean_distance_from_Ge_to_its_4_nearest_O_Å": [1.878, 1.884, 1.891], "mean_distance_from_N_to_its_1_nearest_O_Å": [1.46, 1.462, 1.463]}, "charge_-1": {"change_in_formation_energy_meV": [19, 0, -5], "mean_distance_from_Ge_to_its_3_nearest_O_Å": [1.845, 1.834, 1.833], "mean_distance_from_N_to_its_1_nearest_Ge_Å": [1.863, 1.856, 1.856]}, "(+3/+1)_between_different_centres_above_the_valence_band_eV": [2.111, 2.132, 2.169], "(+1/-1)_between_different_centres_above_the_valence_band_eV": [2.232, 2.217, 2.214]}, "biaxial_strain_on_(0 0 1)": {"strain_%": [-2.0, -1.0, 0.0, 1.0, 2.0], "stress_GPa": [-8.19, -4.09, 0.0, 3.97, 7.74], "volume_change_per_unit_strain": 1.05, "band_gap_eV": [5.553, 5.396, 5.296, 5.226, 5.17], "rise_of_the_valence_top_beyond_its_mean_slope_meV": [-42, -12, 0, -10, -36], "charge_+3": {"change_in_formation_energy_meV": [-60, 0, 0, -77, -210], "the_same_at_the_conduction_band_meV": [711, 300, 0, -287, -588], "mean_distance_from_Ge_to_its_4_nearest_O_Å": [1.85, 1.853, 1.855, 1.858, 1.86], "mean_distance_from_N_to_its_2_nearest_O_Å": [1.399, 1.399, 1.4, 1.401, 1.403]}, "charge_+1": {"change_in_formation_energy_meV": [-215, -100, 0, 71, 110], "the_same_at_the_conduction_band_meV": [42, 0, 0, 0, -17], "mean_distance_from_Ge_to_its_4_nearest_O_Å": [1.877, 1.88, 1.884, 1.888, 1.892], "mean_distance_from_N_to_its_1_nearest_O_Å": [1.462, 1.461, 1.462, 1.462, 1.463]}, "charge_-1": {"change_in_formation_energy_meV": [-183, -72, 0, 0, -13], "mean_distance_from_Ge_to_its_3_nearest_O_Å": [1.914, 1.907, 1.834, 1.832, 1.833], "mean_distance_from_N_to_its_1_nearest_Ge_Å": [1.899, 1.904, 1.856, 1.856, 1.858]}, "(+3/+1)_between_different_centres_above_the_valence_band_eV": [2.054, 2.081, 2.132, 2.205, 2.291], "(+1/-1)_between_different_centres_above_the_valence_band_eV": [2.233, 2.23, 2.217, 2.181, 2.155], "notes": ["At +1% and +2%, the two levels of the charge +1 are in reverse order, so these forms give it no stable range there, though another of its centres might."]}, "uniaxial_stress_along_[1 0 0]": {"strain_%": [-1.0, 0.0, 1.0], "stress_GPa": [-2.3, 0.0, 2.43], "volume_change_per_unit_strain": 0.47, "band_gap_eV": [5.296, 5.296, 5.285], "charge_+3": {"change_in_formation_energy_meV": [9, 0, -27], "the_same_at_the_conduction_band_meV": [9, 0, -60], "mean_distance_from_Ge_to_its_4_nearest_O_Å": [1.856, 1.855, 1.855], "mean_distance_from_N_to_its_2_nearest_O_Å": [1.401, 1.4, 1.4]}, "charge_+1": {"change_in_formation_energy_meV": [-29, 0, 22], "the_same_at_the_conduction_band_meV": [-29, 0, 11], "mean_distance_from_Ge_to_its_4_nearest_O_Å": [1.883, 1.884, 1.886], "mean_distance_from_N_to_its_1_nearest_O_Å": [1.462, 1.462, 1.462]}, "charge_-1": {"change_in_formation_energy_meV": [72, 0, -74], "mean_distance_from_Ge_to_its_3_nearest_O_Å": [1.843, 1.834, 1.83], "mean_distance_from_N_to_its_1_nearest_Ge_Å": [1.862, 1.856, 1.852]}, "(+3/+1)_between_different_centres_above_the_valence_band_eV": [2.113, 2.132, 2.156], "(+1/-1)_between_different_centres_above_the_valence_band_eV": [2.267, 2.217, 2.169]}}, "run_times": ["HSE06 relaxation and search for lower states of the perfect supercell, in the DFT code (144 atoms): 37 s on one H200.", "HSE06 relaxation and search for lower states, in the DFT code, 4 runs (144 atoms): 33 to 43 s each on one H100.", "HSE06 relaxations and searches for lower states under strain of the perfect supercell, in the DFT code, 2 runs (144 atoms): 54 to 107 s each on one H100.", "HSE06 relaxations and searches for lower states under strain of the perfect supercell, in the DFT code (144 atoms): 51 s on one H200.", "HSE06 relaxations and searches for lower states under strain, in the DFT code, 3 runs (144 atoms): 217 to 237 s each on one H100.", "DD-r²SCAN relaxation and search for lower states of the perfect supercell, in the DFT code (144 atoms): 49 s on one H200.", "DD-r²SCAN relaxation and search for lower states, in the DFT code, 3 runs (144 atoms): 46 to 53 s each on one H100.", "r²SCAN relaxation and search for lower states of the perfect supercell, in the DFT code (144 atoms): 147 s on 8 vCPUs (AMD EPYC).", "r²SCAN relaxation and search for lower states, in the DFT code, 3 runs (144 atoms): 230 to 268 s each on 8 vCPUs (AMD EPYC 9755)."]}